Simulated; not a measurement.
{"subject": "A substitution in water: the Ge–O bond of Ge(SiH₃)₃–OH, attacked in water by OH⁻, with 3 further water molecules", "context": "The cluster is a free molecule that stands for one site of SiGe, with no lattice to hold it. The etchant is met in TMAH, KOH and ammonia baths. Clusters and etchants are crossed systematically, so this needn't be a workable etch, and one step's rate isn't a film's etch rate.", "cluster_smiles": "[SiH3][Ge:1]([SiH3])([SiH3])[OH:2]", "etchant_smiles": "[OH-:3]", "numbered_atoms": "1 is the centre, 2 leaves it, and 3 or an atom like it attacks. Protons on N, O, S and halogens are free to move, so the names are of the starting forms.", "total_charge": -1, "method": {"search": "A learned potential (OrbMol-v2), with a correction for the solvent that we fitted to DFT, searched at random for the complexes, intermediates and saddles, with protons passing directly or by way of the other molecules. It kept only paths on which the named etchant breaks the named bond, though a water may bind the centre too, and which leave the cluster's other bonds whole. So an attack by another of the molecules, on another bond or on a capping group may be faster. Most of that search ran on a quicker network that we taught to copy the potential, which then refined the lowest. All structures are closed shells, so no path by way of radicals, or of the solid's own electrons and holes, was searched.", "structures_and_vibrations": "B3LYP-D4 in PySCF, in a C-PCM continuum of water with SMD's radii (but at least 2 Å for metals), then converged the lowest candidates, followed each saddle downhill to both its ends by relaxations in short steps, and gave the vibrations, by differences of its forces. Its basis is def2-SVP on H to F, and def2-TZVP on heavier atoms without the main groups' f functions, with diffuse functions on N, chalcogens and halogens. Every structure, vibration and energy here is from DFT or beyond. ", "energies": "Final energies are single points by PySCF, in the def2-TZVPD basis with density fitting, in SMD's continuum of water at 25 °C, with SMD18's radii for Br and I and at least 2 Å for each metal. Elements past Kr have def2's scalar-relativistic core potentials, and there is no other relativity, no spin–orbit coupling and no counterpoise correction. The second continuum is C-PCM, with 1.2 times the van der Waals radii (1.32 Å for H, and at least 2.4 Å for metals) and no surface tensions. The values in a vacuum are on the same structures. There most ions with two or more negative charges don't bind their last electrons, which only the basis holds in.", "charges_and_bond_orders": "Charges, Wiberg's bond orders (both in intrinsic atomic orbitals) and frontier levels are ωB97M-V's in SMD. Atoms are numbered by their lines in that point's own structure, and angles are in degrees.", "free_energies": "A free energy adds to each method's energy the zero-point and thermal terms of a rigid rotor and harmonic oscillator, with Grimme's free-rotor entropy for soft modes, at 1 mol/L. Each state is the lowest arrangement that was found for it, with no symmetry number or entropy of conformers, so values are for one bond. Changes of conformer and of hydrogen bonds, the moves of protons away from an intermediate's centre or within the reactants' and products' complexes, and a metal's uptake of water are all taken to be fast.", "barriers_and_rates": "The barrier is the largest rise in free energy along the path, from the separate reactants, their complex, or any intermediate that is reached before that rise's top. B3LYP-D4, with estimated thermal terms, judges which minima off the path are so reached. But where such a minimum seemed deep enough to raise the barrier, and its way in lay within about 30 kJ/mol of that top, ωB97M-V at 25 °C settles it for all methods. Every method's barrier is along the path that is lowest by ωB97M-V, which needn't be its own lowest. Rates are Eyring's, with no tunnelling or recrossing. The continuum is that of pure water at 25 °C at every temperature, which is a rough stand-in for a hot or concentrated bath, and its own entropy is counted in the energy. Bringing molecules together costs a gas's entropy here, so a barrier from the separate reactants probably grows too fast with temperature, by roughly 15 kJ/mol in 100 K, and these rates give no reliable activation energy."}, "known_errors": "These calculations missed their check against measurements, in every method. On 31 measured rates of molecules in water, ωB97M-V's barriers are 13 kJ/mol (17%) off on average, which is over a hundredfold in rate. It orders 49 of 53 clearly different pairs of molecules' rates rightly, but its differences are about as far off as the measured ones are large. Against 19 etch rates of Si, Ge and their compounds, each taken as one site's barrier, it's 27 kJ/mol (30%) off, and orders only 16 of 21 clear pairs rightly, so it doesn't predict selectivities. Its 22 activation energies are 30 kJ/mol (51%) too low on average. No molecule tested an oxidation, fluoride's attack on Si, or any bond of Si or Ge but Si–O, and nothing tested HfO₂, ZrO₂, a low-k film or any III–V compound but AlN. Water's own path also runs in such a bath, so a barrier above water's doesn't mean that this etchant slows the step. In our own tests, three new searches in place of the one, with an earlier and less thorough way of following them up, moved 102 barriers by 4 kJ/mol (6%) on average, 13 of them by over 10, and by at most 26. Converging and vibrating the structures again in a triple-zeta basis on every atom moved 21 smaller cases' barriers by 1.2 kJ/mol (1.4%) on average, and by at most 4. The forces leave out the grid's response. Adding it, on a finer grid, moved 34 structures' free energies by 0.3 kJ/mol on average (0.4% of a typical barrier), and by at most 3.", "separate_reactants": {"about": "The zero of every level is the cluster alone at 1 mol/L, and the etchant together with its waters at 1 mol/L, each in the continuum.", "cluster": {"centre": "Ge2", "centre's_charge": 0.33, "centre's_neighbours": [{"atoms": "Ge2–O1", "group": "OH, which leaves", "length_ang": 1.852, "bond_order": 0.73, "charge": -0.89, "hydrogen_bonds_accepted": 0}, {"atoms": "Ge2–Si3", "group": "SiH₃", "length_ang": 2.396, "bond_order": 0.97, "charge": 0.44, "angle_from_the_leaving_atom": 102}, {"atoms": "Ge2–Si4", "group": "SiH₃", "length_ang": 2.404, "bond_order": 0.96, "charge": 0.42, "angle_from_the_leaving_atom": 107}, {"atoms": "Ge2–Si5", "group": "SiH₃", "length_ang": 2.404, "bond_order": 0.96, "charge": 0.42, "angle_from_the_leaving_atom": 107}], "highest_filled_eV": -9.252, "lowest_empty_eV": 0.746}, "etchant_with_its_waters": {"molecules": "OH⁻ + 3 H₂O", "highest_filled_eV": -9.85}}, "mechanism": "associative: the centre takes a new group, and the bond breaks afterwards", "lowest_path_found": [{"point": "the reactants' complex", "molecules": "GeSi₃H₉O⁻ + 4 H₂O", "free_energy_at_25_C_kJ_per_mol": {"ωB97M-V": 11.2, "PBE0-D3(BJ)": 5.2, "r²SCAN-D4": 1.5, "LC-ωPBE-D3(BJ)": 10.9, "ωB97M-V in C-PCM": 9.1}, "energy_without_thermal_terms_by_ωB97M-V_kJ_per_mol": -53.1, "centre": "Ge2", "centre's_charge": 0.33, "centre's_neighbours": [{"atoms": "Ge2–O5", "group": "O, which leaves", "length_ang": 1.793, "bond_order": 0.85, "charge": -0.95, "hydrogen_bonds_accepted": 3}, {"atoms": "Ge2–Si1", "group": "SiH₃", "length_ang": 2.404, "bond_order": 0.95, "charge": 0.4, "angle_from_the_leaving_atom": 108}, {"atoms": "Ge2–Si3", "group": "SiH₃", "length_ang": 2.404, "bond_order": 0.95, "charge": 0.4, "angle_from_the_leaving_atom": 108}, {"atoms": "Ge2–Si4", "group": "SiH₃", "length_ang": 2.406, "bond_order": 0.95, "charge": 0.39, "angle_from_the_leaving_atom": 109}]}, {"point": "saddle 1", "what": "Between the two ends of its descents, Ge2–O6 forms and H23 moves from O6 to O8.", "unstable_mode_per_cm": "680i", "that_mode_mostly_changes": ["O8–H23", "O6–H23"], "free_energy_at_25_C_kJ_per_mol": {"ωB97M-V": 28.9, "PBE0-D3(BJ)": 33.2, "r²SCAN-D4": 25.5, "LC-ωPBE-D3(BJ)": 33.3, "ωB97M-V in C-PCM": 28.3}, "energy_without_thermal_terms_by_ωB97M-V_kJ_per_mol": -30.3, "centre": "Ge2", "centre's_charge": 0.33, "centre's_neighbours": [{"atoms": "Ge2–O5", "group": "OH, which leaves", "length_ang": 1.886, "bond_order": 0.65, "charge": -0.92, "hydrogen_bonds_accepted": 0}, {"atoms": "Ge2–Si1", "group": "SiH₃", "length_ang": 2.393, "bond_order": 0.96, "charge": 0.43, "angle_from_the_leaving_atom": 106}, {"atoms": "Ge2–Si3", "group": "SiH₃", "length_ang": 2.392, "bond_order": 0.98, "charge": 0.44, "angle_from_the_leaving_atom": 100}, {"atoms": "Ge2–Si4", "group": "SiH₃", "length_ang": 2.393, "bond_order": 0.96, "charge": 0.43, "angle_from_the_leaving_atom": 106}, {"atoms": "Ge2–O6", "group": "OH₂", "length_ang": 2.73, "bond_order": 0.1, "charge": -0.83, "hydrogen_bonds_accepted": 1, "angle_from_the_leaving_atom": 178}], "other_changing_bonds": [{"atoms": "O6–H23", "length_ang": 1.168, "bond_order": 0.48}, {"atoms": "O8–H23", "length_ang": 1.264, "bond_order": 0.39}]}, {"point": "intermediate 1", "what": "an adduct", "molecules": "GeSi₃H₁₁O₂⁻ + 3 H₂O", "free_energy_at_25_C_kJ_per_mol": {"ωB97M-V": 24.3, "PBE0-D3(BJ)": 31.6, "r²SCAN-D4": 26.3, "LC-ωPBE-D3(BJ)": 30.0, "ωB97M-V in C-PCM": 23.9}, "energy_without_thermal_terms_by_ωB97M-V_kJ_per_mol": -39.2, "centre": "Ge2", "centre's_charge": 0.33, "centre's_neighbours": [{"atoms": "Ge2–O5", "group": "OH, which leaves", "length_ang": 2.231, "bond_order": 0.31, "charge": -0.88, "hydrogen_bonds_accepted": 2}, {"atoms": "Ge2–Si1", "group": "SiH₃", "length_ang": 2.389, "bond_order": 0.96, "charge": 0.42, "angle_from_the_leaving_atom": 85}, {"atoms": "Ge2–Si3", "group": "SiH₃", "length_ang": 2.388, "bond_order": 0.96, "charge": 0.43, "angle_from_the_leaving_atom": 87}, {"atoms": "Ge2–Si4", "group": "SiH₃", "length_ang": 2.39, "bond_order": 0.97, "charge": 0.43, "angle_from_the_leaving_atom": 85}, {"atoms": "Ge2–O6", "group": "OH", "length_ang": 2.013, "bond_order": 0.48, "charge": -0.91, "hydrogen_bonds_accepted": 1, "angle_from_the_leaving_atom": 176}], "imaginary_modes_counted_as_real_per_cm": ["16i"]}, {"point": "saddle 2", "what": "Between the two ends of its descents, Ge2–O5 breaks and H26 moves from O9 to O5.", "unstable_mode_per_cm": "703i", "that_mode_mostly_changes": ["O9–H26", "O5–H26"], "free_energy_at_25_C_kJ_per_mol": {"ωB97M-V": 27.9, "PBE0-D3(BJ)": 32.2, "r²SCAN-D4": 24.4, "LC-ωPBE-D3(BJ)": 32.3, "ωB97M-V in C-PCM": 27.1}, "energy_without_thermal_terms_by_ωB97M-V_kJ_per_mol": -30.4, "centre": "Ge2", "centre's_charge": 0.33, "centre's_neighbours": [{"atoms": "Ge2–O5", "group": "OH₂, which leaves", "length_ang": 2.727, "bond_order": 0.1, "charge": -0.83, "hydrogen_bonds_accepted": 1}, {"atoms": "Ge2–Si1", "group": "SiH₃", "length_ang": 2.392, "bond_order": 0.96, "charge": 0.43, "angle_from_the_leaving_atom": 75}, {"atoms": "Ge2–Si3", "group": "SiH₃", "length_ang": 2.392, "bond_order": 0.98, "charge": 0.44, "angle_from_the_leaving_atom": 79}, {"atoms": "Ge2–Si4", "group": "SiH₃", "length_ang": 2.393, "bond_order": 0.96, "charge": 0.43, "angle_from_the_leaving_atom": 74}, {"atoms": "Ge2–O6", "group": "OH", "length_ang": 1.887, "bond_order": 0.65, "charge": -0.92, "hydrogen_bonds_accepted": 0, "angle_from_the_leaving_atom": 179}], "other_changing_bonds": [{"atoms": "O5–H26", "length_ang": 1.171, "bond_order": 0.47}, {"atoms": "O9–H26", "length_ang": 1.26, "bond_order": 0.4}]}, {"point": "the products' complex", "molecules": "GeSi₃H₉O⁻ + 4 H₂O", "free_energy_at_25_C_kJ_per_mol": {"ωB97M-V": 9.9, "PBE0-D3(BJ)": 3.9, "r²SCAN-D4": 0.1, "LC-ωPBE-D3(BJ)": 9.7, "ωB97M-V in C-PCM": 7.8}, "energy_without_thermal_terms_by_ωB97M-V_kJ_per_mol": -53.1, "centre": "Ge2", "centre's_charge": 0.33, "centre's_neighbours": [{"atoms": "Ge2–O5", "group": "OH₂, which leaves", "length_ang": 3.644, "bond_order": 0, "charge": -0.83, "hydrogen_bonds_accepted": 1}, {"atoms": "Ge2–Si1", "group": "SiH₃", "length_ang": 2.405, "bond_order": 0.95, "charge": 0.4}, {"atoms": "Ge2–Si3", "group": "SiH₃", "length_ang": 2.406, "bond_order": 0.95, "charge": 0.39}, {"atoms": "Ge2–Si4", "group": "SiH₃", "length_ang": 2.404, "bond_order": 0.95, "charge": 0.4}, {"atoms": "Ge2–O8", "group": "O", "length_ang": 1.794, "bond_order": 0.85, "charge": -0.95, "hydrogen_bonds_accepted": 3}], "imaginary_modes_counted_as_real_per_cm": ["2i"]}], "barrier": {"at_25_C_kJ_per_mol": {"ωB97M-V": 28.9, "PBE0-D3(BJ)": 33.2, "r²SCAN-D4": 26.3, "LC-ωPBE-D3(BJ)": 33.3, "ωB97M-V in C-PCM": 28.3}, "range_over_the_methods_kJ_per_mol": 7.0, "that_range_as_percent_of_ωB97M-V's_barrier": 24, "by_ωB97M-V_it_runs": "from the separate reactants to saddle 1", "its_parts_by_ωB97M-V_kJ_per_mol": {"energy_in_a_vacuum": -85.6, "the_continuum": 55.3, "zero_point_energy": 2.7, "thermal_enthalpy": -2.3, "minus_T_times_entropy": 58.8}, "the_same_rise_by_the_structures'_B3LYP-D4_kJ_per_mol": 35.9}, "rates": [{"celsius": 25, "barrier_by_ωB97M-V_kJ_per_mol": 28.9, "log10_of_the_rate_per_second_with_1_mol_per_L_of_etchant": {"ωB97M-V": 7.7, "PBE0-D3(BJ)": 7.0, "r²SCAN-D4": 8.2, "LC-ωPBE-D3(BJ)": 7.0, "ωB97M-V in C-PCM": 7.8}, "log10_of_the_dilute_rate_constant_from_the_separate_reactants_by_ωB97M-V_L_per_mol_s": 7.7}, {"celsius": 80, "barrier_by_ωB97M-V_kJ_per_mol": 39.4, "log10_of_the_rate_per_second_with_1_mol_per_L_of_etchant": {"ωB97M-V": 7.0, "PBE0-D3(BJ)": 6.4, "r²SCAN-D4": 7.5, "LC-ωPBE-D3(BJ)": 6.4, "ωB97M-V in C-PCM": 7.1}}], "starts_in_the_search": 10954, "series": ["Ge–OH, with H or SiH₃ on the centre, in which what changes is the number of SiH₃ groups on the centre", "Ge(SiH₃)₃–OH with each etchant"], "structures_ang": {"the separate cluster": ["O 1.787 0.954 -0.810", "Ge 0.280 0.121 -0.129", "Si 0.754 -2.191 -0.544", "Si 0.159 0.656 2.212", "Si -1.613 0.937 -1.366", "H 1.730 1.917 -0.717", "H 2.006 -2.586 0.151", "H -0.370 -3.017 -0.034", "H 0.911 -2.425 -2.002", "H 1.381 0.179 2.909", "H 0.044 2.127 2.390", "H -1.032 0.000 2.812", "H -1.741 2.407 -1.185", "H -2.851 0.278 -0.875", "H -1.443 0.642 -2.812"], "the reactants' complex": ["Si -1.791 -0.909 -2.150", "Ge -0.820 -0.405 -0.009", "Si -1.348 -2.114 1.598", "Si -1.587 1.736 0.778", "O 0.962 -0.350 -0.206", "O 2.110 0.419 1.993", "O 2.227 2.960 0.796", "O 1.913 -2.567 -1.215", "O 1.665 1.692 -1.649", "H -1.448 0.149 -3.138", "H -3.274 -1.008 -2.069", "H -1.266 -2.204 -2.664", "H -2.814 -2.194 1.842", "H -0.677 -1.826 2.895", "H -0.882 -3.446 1.125", "H -0.969 2.072 2.088", "H -1.244 2.813 -0.189", "H -3.066 1.726 0.953", "H 1.446 0.328 2.692", "H 1.649 0.077 1.149", "H 2.027 2.636 -0.111", "H 2.202 2.135 1.331", "H 1.222 -2.891 -1.811", "H 1.533 -1.709 -0.829", "H 1.370 0.871 -1.119", "H 0.859 2.011 -2.081"], "saddle 1": ["Si -1.690 0.839 2.239", "Ge -1.746 0.466 -0.124", "Si -0.977 -1.694 -0.807", "Si -0.901 2.282 -1.432", "O -3.569 0.307 -0.580", "O 0.898 0.621 0.537", "O 1.963 -1.380 2.052", "O 2.527 0.120 -1.197", "O 3.111 -2.305 -0.389", "H -3.073 1.010 2.768", "H -0.923 2.068 2.569", "H -1.073 -0.312 2.947", "H -2.127 -2.481 -1.328", "H -0.381 -2.438 0.329", "H 0.035 -1.584 -1.888", "H -0.274 3.318 -0.570", "H -2.005 2.931 -2.195", "H 0.108 1.805 -2.413", "H 2.484 -2.918 -0.800", "H 1.112 1.498 0.886", "H 1.524 -0.614 1.597", "H 2.411 -1.832 1.306", "H 1.666 0.416 -0.320", "H 2.076 0.155 -2.053", "H -4.054 1.116 -0.359", "H 2.878 -1.394 -0.772"], "intermediate 1": ["Si -0.309 2.052 -1.230", "Ge 0.500 -0.066 -0.475", "Si 2.798 -0.310 0.128", "Si -1.082 -1.721 0.213", "O 0.193 0.783 1.566", "O 0.669 -0.920 -2.290", "O -2.328 1.277 2.155", "O -1.734 -1.068 -3.435", "O 1.014 -0.759 3.547", "H -1.762 2.177 -0.931", "H -0.132 2.241 -2.696", "H 0.391 3.167 -0.536", "H 3.276 0.850 0.925", "H 3.667 -0.432 -1.076", "H 2.995 -1.538 0.946", "H -0.909 -2.080 1.644", "H -2.473 -1.227 0.031", "H -0.934 -2.962 -0.593", "H 0.695 1.606 1.658", "H 1.263 -0.402 -2.854", "H -1.363 1.104 1.915", "H -2.763 1.445 1.307", "H -2.269 -0.393 -2.992", "H -0.826 -0.990 -3.019", "H 0.723 -1.652 3.311", "H 0.700 -0.182 2.782"], "saddle 2": ["Si 0.085 -2.802 -0.550", "Ge 1.501 -0.875 -0.488", "Si 1.391 0.376 1.548", "Si 1.460 0.452 -2.479", "O -1.026 0.135 -0.654", "O 3.261 -1.542 -0.348", "O -1.362 2.827 -0.396", "O -2.263 2.239 2.247", "O -2.454 -0.193 1.283", "H -0.780 -2.864 0.656", "H 0.903 -4.048 -0.587", "H -0.782 -2.792 -1.757", "H 0.411 -0.222 2.489", "H 2.728 0.363 2.202", "H 1.010 1.787 1.294", "H 0.389 -0.004 -3.403", "H 2.760 0.341 -3.199", "H 1.238 1.885 -2.161", "H -1.491 -0.223 -1.423", "H 3.476 -2.110 -1.103", "H -1.491 2.271 2.831", "H -1.680 2.794 0.532", "H -2.323 1.273 1.943", "H -1.199 1.868 -0.595", "H -2.047 -0.867 1.846", "H -1.713 -0.068 0.272"], "the products' complex": ["Si 2.522 -1.245 0.839", "Ge 0.198 -0.688 0.571", "Si -0.795 -2.047 -1.148", "Si -0.997 -0.958 2.640", "O 1.068 1.390 -2.293", "O 1.313 2.599 1.794", "O -2.353 1.684 -0.491", "O 0.094 1.036 0.088", "O -1.601 1.321 -3.174", "H 3.153 -0.356 1.853", "H 3.250 -1.064 -0.447", "H 2.700 -2.655 1.280", "H -2.226 -1.693 -1.346", "H -0.088 -1.865 -2.444", "H -0.722 -3.488 -0.780", "H -2.415 -0.536 2.475", "H -0.985 -2.376 3.094", "H -0.390 -0.123 3.711", "H 1.570 0.588 -2.504", "H 0.846 1.986 1.135", "H -2.912 0.982 -0.129", "H -1.403 1.428 -0.220", "H 0.727 1.242 -1.343", "H 2.071 2.085 2.107", "H -1.990 1.433 -2.277", "H -0.634 1.318 -2.992"]}, "run_times": ["search by a learned potential (OrbMol-v2) plus a model of solvation (26 atoms): 670 s on 32 vCPUs (Intel Xeon).", "convergence of saddles, with the descents to their ends, by B3LYP-D4 in C-PCM water, in PySCF, 2 runs (26 atoms): 494 to 503 s each on 8 vCPUs (Intel Xeon).", "relaxation of the lowest candidates by B3LYP-D4 in C-PCM water, in PySCF, 3 runs (26 atoms): 444 to 471 s each on 8 vCPUs (AMD EPYC).", "vibrations by B3LYP-D4 in C-PCM water, in PySCF, 6 runs (15 to 26 atoms): 193 to 1,558 s each on 16 vCPUs (AMD EPYC, Intel Xeon).", "search by a learned potential (OrbMol-v2) plus a model of solvation, 2 runs (11 to 15 atoms): 30 to 298 s each on 16 vCPUs (AMD EPYC).", "relaxation of the lowest candidates by B3LYP-D4 in C-PCM water, in PySCF, 3 runs (3 to 15 atoms): 17 to 122 s each on 4 vCPUs (AMD EPYC).", "vibrations by B3LYP-D4 in C-PCM water, in PySCF, 2 runs (3 to 11 atoms): 7 to 101 s each on 4 vCPUs (AMD EPYC).", "search by a learned potential (OrbMol-v2) plus a model of solvation (3 atoms): 10 s on 4 vCPUs (AMD EPYC).", "def2-TZVPD single points in PySCF, in four functionals in SMD water, and in ωB97M-V also in C-PCM and a vacuum, 8 runs (3 to 26 atoms): 18 to 1,166 s each on 4 vCPUs (AMD EPYC)."]}